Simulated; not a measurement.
{"series": "Core-level shifts of the host's atoms around a guest on a site of Si in zircon, ZrSiO₄", "what_changes": "the guest and the charge, and with them at times the shape or the kind of site", "about": "These values are gathered from the members' own records, and the series may have further members that aren't given here. A pair of members is compared in the methods that have both. The methods disagree on it if two put it in opposite orders, each by more than any stated margin, and it's otherwise too close to tell if one is within that margin. Signs are counted likewise. A percentage is null where the mean size is within the margin. Agreement between methods doesn't show that they're right.", "quantities": [{"quantity": "the O 1s shift of any O that is bonded to H, or else of the defect's own O, or else of the one whose bonds it changes most, or if our count of bonds finds none, of the one within 5.5 Å that has the largest initial-state shift, against its own site in the perfect crystal (or, if it's on none, the mean of the sites), in eV", "methods_and_checks": ["Each is a ΔSCF shift in VASP, with a whole core hole, on r²SCAN's structure in a cell of 180 sites, and is positive for a higher binding energy. A small v is a vacancy. This method missed its lab check: r²SCAN's shifts of hosts' atoms were a mean 56% off those measured for the same bonds at surfaces, at interfaces and in films, mostly too large at charged defects and too small at neutral ones, and its shifts of guests were 89% off. That of Si–H in silicon had the wrong sign, and no metal's line was checked."], "members": [{"member": "Al_Si(-1)", "note": "The O is on or near a site of its own, 1.7 Å from the nearest part of the defect, and has 1 Al at 1.73 Å and 2 Zr at 2.04 to 2.20 Å.", "r²SCAN": -1.15, "HSE06": -1.18, "PBEsol": -1.09}, {"member": "P_Si(+1)", "note": "The O is on or near a site of its own, 1.5 Å from the nearest part of the defect, and has 1 P at 1.54 Å and 2 Zr at 2.23 to 2.36 Å.", "r²SCAN": 1.37, "HSE06": 1.39, "PBEsol": 1.29}, {"member": "P_Si(-1)", "note": "The O is on or near a site of its own, 1.6 Å from the nearest part of the defect, and has 1 P at 1.56 Å and 2 Zr at 2.22 to 2.26 Å. Another O's initial-state shift in r²SCAN is the other way, -1.76 eV against this one's +0.38.", "r²SCAN": 0.27, "HSE06": 0.25, "PBEsol": 0.24}], "agreement": {"margin": 0.1, "all methods": {"on_each_member's_sign": {"agree": 3, "disagree": 0}, "on_each_pair's_order": {"agree": 3, "disagree": 0}}, "HSE06 against r²SCAN": {"on_each_member's_sign": {"agree": 3, "disagree": 0}, "on_each_pair's_order": {"agree": 3, "disagree": 0}, "mean_difference": -0.01, "mean_absolute_difference_as_percent_of_the_mean_size": 2.5, "mean_absolute_difference_in_changes_between_members_as_percent_of_their_mean_size": 2.0}, "PBEsol against r²SCAN": {"on_each_member's_sign": {"agree": 3, "disagree": 0}, "on_each_pair's_order": {"agree": 3, "disagree": 0}, "mean_difference": -0.0167, "mean_absolute_difference_as_percent_of_the_mean_size": 6.1, "mean_absolute_difference_in_changes_between_members_as_percent_of_their_mean_size": 5.6}}}, {"quantity": "the Zr 3d shift of the defect's own Zr, or else of the one whose bonds it changes most, or if our count of bonds finds none, of the one within 5.5 Å that has the largest initial-state shift, against its own site in the perfect crystal (or, if it's on none, the mean of the sites), in eV", "methods_and_checks": ["Each is a ΔSCF shift in VASP, with a whole core hole, on r²SCAN's structure in a cell of 180 sites, and is positive for a higher binding energy. A small v is a vacancy. This method missed its lab check: r²SCAN's shifts of hosts' atoms were a mean 56% off those measured for the same bonds at surfaces, at interfaces and in films, mostly too large at charged defects and too small at neutral ones, and its shifts of guests were 89% off. That of Si–H in silicon had the wrong sign, and no metal's line was checked."], "members": [{"member": "Al_Si(-1)", "note": "The Zr is on or near a site of its own, 3.0 Å from the nearest part of the defect, and has 8 O at 2.14 to 2.30 Å. It was chosen for its initial-state shift.", "r²SCAN": -0.47, "HSE06": -0.49, "PBEsol": -0.44}, {"member": "P_Si(+1)", "note": "The Zr is on or near a site of its own, 3.0 Å from the nearest part of the defect, and has 8 O at 2.12 to 2.36 Å. It was chosen for its initial-state shift.", "r²SCAN": 0.43, "HSE06": 0.46, "PBEsol": 0.41}], "agreement": {"margin": 0.1, "all methods": {"on_each_member's_sign": {"agree": 2, "disagree": 0}, "on_each_pair's_order": {"agree": 1, "disagree": 0}}, "HSE06 against r²SCAN": {"on_each_member's_sign": {"agree": 2, "disagree": 0}, "on_each_pair's_order": {"agree": 1, "disagree": 0}, "mean_difference": 0.005, "mean_absolute_difference_as_percent_of_the_mean_size": 5.6, "mean_absolute_difference_in_changes_between_members_as_percent_of_their_mean_size": 5.6}, "PBEsol against r²SCAN": {"on_each_member's_sign": {"agree": 2, "disagree": 0}, "on_each_pair's_order": {"agree": 1, "disagree": 0}, "mean_difference": 0.005, "mean_absolute_difference_as_percent_of_the_mean_size": 5.6, "mean_absolute_difference_in_changes_between_members_as_percent_of_their_mean_size": 5.6}}}, {"quantity": "the Si 2p shift of the defect's own Si, or else of the one whose bonds it changes most, or if our count of bonds finds none, of the one within 5.5 Å that has the largest initial-state shift, against its own site in the perfect crystal (or, if it's on none, the mean of the sites), in eV", "methods_and_checks": ["Each is a ΔSCF shift in VASP, with a whole core hole, on r²SCAN's structure in a cell of 180 sites, and is positive for a higher binding energy. A small v is a vacancy. This method missed its lab check: r²SCAN's shifts of hosts' atoms were a mean 56% off those measured for the same bonds at surfaces, at interfaces and in films, mostly too large at charged defects and too small at neutral ones, and its shifts of guests were 89% off. That of Si–H in silicon had the wrong sign, and no metal's line was checked. In our tests on a few gas molecules, the frozen core of this PAW file for Si made Si 2p shifts about 10% larger than all-electron ΔSCF's in PySCF with bonds to F or Cl, and about 20% with bonds to O."], "members": [{"member": "Al_Si(-1)", "note": "The Si is on or near a site of its own, 3.6 Å from the nearest part of the defect, and has 4 O at 1.62 to 1.63 Å. It was chosen for its initial-state shift.", "r²SCAN": -0.24, "HSE06": -0.25, "PBEsol": -0.24}, {"member": "P_Si(+1)", "note": "The Si is on or near a site of its own, 3.6 Å from the nearest part of the defect, and has 4 O at 1.62 to 1.63 Å. It was chosen for its initial-state shift.", "r²SCAN": 0.25, "HSE06": 0.25, "PBEsol": 0.24}, {"member": "P_Si(-1)", "note": "The Si is on or near a site of its own, 2.3 Å from the nearest part of the defect, and has 4 O at 1.67 to 1.71 Å and 1 P at 2.32 Å.", "r²SCAN": -0.53, "HSE06": -0.52, "PBEsol": -0.5}], "agreement": {"margin": 0.1, "all methods": {"on_each_member's_sign": {"agree": 3, "disagree": 0}, "on_each_pair's_order": {"agree": 3, "disagree": 0}}, "HSE06 against r²SCAN": {"on_each_member's_sign": {"agree": 3, "disagree": 0}, "on_each_pair's_order": {"agree": 3, "disagree": 0}, "mean_difference": 0.0, "mean_absolute_difference_as_percent_of_the_mean_size": 2.0, "mean_absolute_difference_in_changes_between_members_as_percent_of_their_mean_size": 2.6}, "PBEsol against r²SCAN": {"on_each_member's_sign": {"agree": 3, "disagree": 0}, "on_each_pair's_order": {"agree": 3, "disagree": 0}, "mean_difference": 0.00667, "mean_absolute_difference_as_percent_of_the_mean_size": 3.9, "mean_absolute_difference_in_changes_between_members_as_percent_of_their_mean_size": 5.1}}}]}